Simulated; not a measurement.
{"formula": "Zr3Te4", "space_group": "P6_3/m", "property": "plasma frequency and Fermi velocity", "method": {"name": "r²SCAN+rVV10", "program": "The DFT code and BoltzTraP2 26.3.1", "known_error": "In our tests on 28 metals, its plasma frequencies missed the measured ones by 13% in the median and were mostly too high, most of all in the magnets Fe and FeSn, at 1.7 and 2.6 times the measured."}, "notes": ["BoltzTraP2 interpolated the bands from 168 irreducible k-points. The sums over the Fermi surface are at 300 K, without spin–orbit coupling. The plasma frequency is Drude's, unscreened. All electrons are taken to have one mean free path λ, which isn't calculated. Correlations that make electrons heavier are left out."], "structure": {"cell": {"a": 11.056, "c": 3.973}, "sites": [["Zr", "6h", 0.4906, 0.1267, 0.25], ["Te", "2c", "1/3", "2/3", 0.25], ["Te", "6h", 0.3442, 0.2913, 0.25]], "relaxed_in": "r²SCAN+rVV10", "starting_structure": "a guess, made by putting other elements into another crystal's structure, and relaxing or resizing it with learned potentials"}, "values": {"plasma_frequency_eV": 1.64, "rms_fermi_velocity_1e5_m_per_s": 3.35, "resistivity_times_mean_free_path_1e-16_ohm_m2": 68.5, "lowest_plasma_frequency_eV": 1.19, "highest_plasma_frequency_eV": 1.82, "resistivity_times_mean_free_path_along_best_axis_1e-16_ohm_m2": 57.7, "resistivity_times_mean_free_path_along_worst_axis_1e-16_ohm_m2": 110}, "ground_state": {"method": "r²SCAN+rVV10", "program": "dft", "energy_above_hull_meV_per_atom": 1, "magnetic_order": "none"}, "notes_on_the_results": {"notes": ["The plasma frequency is 1.82 eV in the ab plane and 1.19 along c, with a root mean square of 1.64. On their own k-mesh, these sums have 0.27 states per eV and atom at the Fermi level.", "The resistivity times λ is 57.7 × 10⁻¹⁶ Ω m² in the ab plane and 110 along c, with a harmonic mean of 68.5."]}, "run_times": {"this_property": ["r²SCAN+rVV10 single point with band energies, 5 runs (14 atoms, 160 k-points): from 15 s (bands at 35 k-points) to 44 s (bands at 320 k-points) on 16 vCPUs (AMD EPYC), summing to 2.4 min.", "BoltzTraP2, band interpolation and Boltzmann transport, 3 runs (14 atoms, 8 bands): from 2 s (72 irreducible k-points) to 3 s (35 irreducible k-points) on 4 vCPUs, summing to 7 s.", "Together these used 39 vCPU-minutes."]}}